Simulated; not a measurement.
{"formula": "Ra2AcOsO6", "space_group": "Fm-3m", "property": "magnetic ordering temperature, exchange couplings and magnons", "method": {"name": "r²SCAN linear response, with a classical Monte Carlo", "program": "The DFT code and UppASD 6.0.2", "known_error": "On insulators it came within a fifth of the measured ordering temperature for 10 of 16 in our first test, but within a quarter for only 3 of 11 in a second, where it gave 0.5 to 5 times the measured one."}, "notes": ["These values belong to the calculated collinear order, which may well not be the real one, and another order would have others.", "The spins are turned slightly, with all the electrons free to relax, and the energy is mapped on E = −Σ J e·e over pairs of unit vectors, so a positive J favours parallel spins.", "The response is on a k-mesh of 64 points, with 212 empty bands and a smearing of 0.05 eV.", "The model leaves out anisotropy, which can hold a collinear order against a small gain.", "The Curie–Weiss temperature is much rougher than an ordering temperature, and can have the wrong sign where couplings compete.", "A coupling's neighbours are the number of such pairs that an atom of its first site has, on average.", "With the same couplings, quantum spins S would have mean-field and Curie–Weiss temperatures (S + 1)/S times as large as these classical ones.", "The values leave out spin–orbit coupling.", "The remaining notes are on the crystal's structure and ground state.", "Nearly all the compounds of Ra from which the hull is built are copies of like elements' compounds, so a missing competing phase is likelier than usual.", "The magnetic orders were compared without spin–orbit coupling, which is strong on Os, and can change which is lowest.", "r²SCAN can choose the wrong magnetic order, or give one to a crystal that really has none."], "caution": "Some of these results are doubtful; see the notes after them.", "values": {"neel_temperature_K": null, "mean_field_temperature_K": null, "curie_weiss_temperature_K": -260, "model_keeps_the_order": false, "magnon_bandwidth_meV": null, "mean_spins_with_what_they_induce_μB": {"Os": 2.89}, "chief_couplings": [{"pair": "Os–Os", "distance_Å": 6.22, "neighbours": 4, "spins": "parallel", "J_meV": -6.92}, {"pair": "Os–Os", "distance_Å": 6.22, "neighbours": 8, "spins": "opposed", "J_meV": -5.06}, {"pair": "Os–Os", "distance_Å": 8.79, "neighbours": 6, "spins": "parallel", "J_meV": 0.22}, {"pair": "Os–Os", "distance_Å": 10.77, "neighbours": 24, "spins": "67% opposed", "J_meV": -0.03}]}, "structure": {"cell": {"a": 8.792}, "sites": [["Ra", "8c", 0.25, 0.25, 0.25], ["Ac", "4a", 0, 0, 0], ["Os", "4b", 0.5, 0.5, 0.5], ["O", "24e", 0.2761, 0, 0]], "relaxed_in": "r²SCAN", "starting_structure": "a guess, made by putting other elements into another crystal's structure, with its cell estimated from like compounds, by learned potentials and a fit to DFT's volumes"}, "ground_state": {"method": "r²SCAN", "program": "dft", "energy_above_hull_meV_per_atom": 0, "magnetic_order": "antiferromagnetic"}, "notes_on_the_results": {"notes": ["In this calculation it is an insulator.", "All of one atom's couplings add up to: Os +14.2 meV. In such a sum each counts as positive where it favours this order. The model fades them out between 7 and 14 Å, and each sum is of the faded ones, though the chief couplings are given whole. Pairs that the crystal's symmetry relates have different couplings in this order, which no Heisenberg model on a rigid lattice would give. The couplings are therefore averaged, and then add up to: Os +24.0 meV. In the model, parallel spins lie 46 meV per spin above this order, with the structure held.", "In the model this order is stable against every small turn, so no spiral, canting or other order lies lower. That is for the averaged couplings. With those that were calculated, a small turn lowers this order's energy markedly, so a canted state or another order may lie lower.", "In a classical Monte Carlo (UppASD) it orders at 36 K, against 93 K in mean field. Couplings that oppose this order cancel 49% of those that favour it. The Monte Carlo's figure is sensitive to errors in that share.", "Magnons, by UppASD's linear spin-wave theory without anisotropy: their band is 32 meV wide, and long waves travel at 21 km/s in the fastest direction and 4.5 in the slowest.", "Since the couplings that were calculated leave this order far from stable, neither its ordering temperatures nor its magnons count as values.", "In our tests this response put near neighbours' couplings up to about 4 meV too far in favour of the order that it started from. With couplings as weak as these, that can decide whether the order is stable, and raise its temperature and its magnons' energies and speeds.", "The remaining notes are on the crystal's structure and ground state.", "Without a U, the gap in r²SCAN of a compound with moments on an open d shell can be several times too narrow."]}, "run_times": {"this_property": ["r²SCAN single point (20 atoms, 75 k-points, spin-polarised, light settings): 40 s on 4 vCPUs (Intel Xeon).", "r²SCAN single point with exchange couplings (20 atoms, 64 k-points, spin-polarised): 3.4 min on 16 vCPUs (Intel Xeon).", "UppASD, classical Heisenberg Monte Carlo temperature scan with the model's ground state and spin waves (2 spins and 78 couplings per cell, supercells of some thousands of spins): 20 s on 16 vCPUs (Intel Xeon).", "Together these used 62 vCPU-minutes."]}}